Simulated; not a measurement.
{"series": "Adsorption of the methylsilanes on amorphous Al₂O₃ with 7.2 OH per nm²", "what_changes": "the number of methyl groups", "about": "These values are gathered from the members' own records, and the series may have further members that aren't given here. A pair of members is compared in the methods that have both. The methods disagree on it if two put it in opposite orders, each by more than any stated margin, and it's otherwise too close to tell if one is within that margin. Signs are counted likewise. A percentage is null where the mean size is within the margin. Agreement between methods doesn't show that they're right.", "quantities": [{"quantity": "adsorption energy, in eV", "methods_and_checks": ["Plane-wave PAW DFT, with one adsorbate in a periodic slab's cell. A learned potential proposed the poses, r²SCAN+rVV10 relaxed the best, and the other functionals took its lowest structure, which they relaxed again on metals and left as it was elsewhere, so another form may be lower in them. Each value is for the lowest structure found in which the adsorbate stays whole, counted from the clean slab and the free adsorbate, and is negative for binding. A member that reacted in every start, or in effect in its lowest structure, is missing. Reactions weren't searched for and no barrier was calculated, so a member with no remark on a lower product may be only metastable too. Members can also differ in their cell, as each one's coverage shows, and unlike surfaces in their slab's thickness and in how fully they're ended."], "members": [{"member": "SiH4", "note": "0.9 per nm²; no bond to the surface, with 1 O–H bond of the slab opened; counted from a metastable form of the clean slab; its class is unchecked against measurements", "r²SCAN+rVV10": -0.46, "rev-vdW-DF2": -0.36, "RPBE-D3": -0.39, "HSE06-D3": -0.53, "ωB97M-V": -0.51}, {"member": "SiHMe3", "note": "0.9 per nm²; no bond to the surface; counted from a metastable form of the clean slab; its class is unchecked against measurements", "r²SCAN+rVV10": -0.59, "rev-vdW-DF2": -0.5, "RPBE-D3": -0.57, "HSE06-D3": -0.69, "ωB97M-V": -0.65}, {"member": "SiMe4", "note": "0.9 per nm²; no bond to the surface; counted from a metastable form of the clean slab; its class is unchecked against measurements", "r²SCAN+rVV10": -0.56, "rev-vdW-DF2": -0.49, "RPBE-D3": -0.57, "HSE06-D3": -0.69, "ωB97M-V": -0.6}], "agreement": {"margin": 0.05, "all methods": {"on_each_member's_sign": {"agree": 3, "disagree": 0}, "on_each_pair's_order": {"agree": 2, "disagree": 0, "too_close_to_tell": 1}}, "rev-vdW-DF2 against r²SCAN+rVV10": {"on_each_member's_sign": {"agree": 3, "disagree": 0}, "on_each_pair's_order": {"agree": 2, "disagree": 0, "too_close_to_tell": 1}, "mean_difference": 0.0867, "mean_absolute_difference_as_percent_of_the_mean_size": 16.1, "mean_absolute_difference_in_changes_between_members_as_percent_of_their_mean_size": 23.1}, "RPBE-D3 against r²SCAN+rVV10": {"on_each_member's_sign": {"agree": 3, "disagree": 0}, "on_each_pair's_order": {"agree": 2, "disagree": 0, "too_close_to_tell": 1}, "mean_difference": 0.0267, "mean_absolute_difference_as_percent_of_the_mean_size": 6.2, "mean_absolute_difference_in_changes_between_members_as_percent_of_their_mean_size": 61.5}, "HSE06-D3 against r²SCAN+rVV10": {"on_each_member's_sign": {"agree": 3, "disagree": 0}, "on_each_pair's_order": {"agree": 2, "disagree": 0, "too_close_to_tell": 1}, "mean_difference": -0.1, "mean_absolute_difference_as_percent_of_the_mean_size": 18.6, "mean_absolute_difference_in_changes_between_members_as_percent_of_their_mean_size": 46.2}, "ωB97M-V against r²SCAN+rVV10": {"on_each_member's_sign": {"agree": 3, "disagree": 0}, "on_each_pair's_order": {"agree": 2, "disagree": 0, "too_close_to_tell": 1}, "mean_difference": -0.05, "mean_absolute_difference_as_percent_of_the_mean_size": 9.3, "mean_absolute_difference_in_changes_between_members_as_percent_of_their_mean_size": 15.4}}}]}